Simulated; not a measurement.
{"formula": "Lu2ZnSe4", "space_group": "Fd-3m", "property": "effective masses", "method": {"name": "r²SCAN+rVV10 without spin–orbit coupling or phonons, as the bare bands' conductivity masses, averaged over each edge's carriers at 300 K", "program": "The DFT code and BoltzTraP2 26.3.1", "known_error": "In our tests against HSE06 with spin–orbit coupling, r²SCAN's mean masses were 8% off for the electrons of 12 semiconductors and 13% off for the holes of nine, which were mostly too light."}, "notes": ["The distance to the next band is the least at one k-point, among the states within 0.1 eV of the edge.", "Spin–orbit coupling splits a degenerate valence top, and in our tests on nine cubic crystals made the holes' density-of-states mass 1.8 times lighter."], "caution": "The crystal's structure or ground state is in some doubt; see the notes after the results.", "values": {"electron_mass_mₑ": 0.21, "electron_density_of_states_mass_mₑ": 0.19, "effective_density_of_conduction_states_at_300_K_per_cm3": 2.1e+18, "conduction_bottom_at": "Γ", "distance_to_the_next_conduction_band_eV": 1.47, "hole_mass_mₑ": 0.7, "hole_density_of_states_mass_mₑ": 1.6, "effective_density_of_valence_states_at_300_K_per_cm3": 5e+19, "valence_top_at": "Γ", "distance_to_the_next_valence_band_eV": 0.0}, "structure": {"origin_choice": 2, "cell": {"a": 11.23}, "sites": [["Zn", "8a", 0.125, 0.125, 0.125], ["Lu", "16d", 0.5, 0.5, 0.5], ["Se", "32e", 0.2522, 0.2522, 0.2522]], "relaxed_in": "r²SCAN+rVV10", "starting_structure": "a guess, made by putting other elements into a known structure and scaling its cell"}, "ground_state": {"method": "r²SCAN+rVV10", "program": "dft", "energy_above_hull_meV_per_atom": 29, "magnetic_order": "none"}, "notes_on_the_results": {"notes": ["Three bands meet at the valence top, to within 5 meV.", "The remaining notes are on the crystal's structure and ground state.", "At its size, the gap in r²SCAN+rVV10 is typically 20 to 40% too narrow, by our tests, and can be under half the real one."]}, "run_times": {"this_property": ["r²SCAN+rVV10 single point with band energies (14 atoms, 4×4×4 k-mesh, bands at 16 k-points): 17 s on 4 vCPUs (Intel Xeon).", "r²SCAN+rVV10 single point with band energies, 5 runs (14 atoms, 4×4×4 k-mesh): from 13 s (bands at 56 k-points) to 50 s (bands at 320 k-points) on 16 vCPUs (Intel Xeon), summing to 2.5 min.", "BoltzTraP2, band interpolation and Boltzmann transport (14 atoms, 4 bands, 164 irreducible k-points): 5 s on 4 vCPUs (Intel Xeon).", "Together these used 41 vCPU-minutes."]}}